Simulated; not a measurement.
{"formula": "Gd6MoO12", "space_group": "R-3", "property": "refractive index and optical absorption", "method": {"name": "r²SCAN by independent particles, moved to HSE06's gap, without excitons, local fields, phonons or spin–orbit coupling", "program": "dft", "known_error": "We have no test on magnets, and in our tests on 54 other crystals with direct gaps over 1.2 eV, it missed the refractive index measured below the gap by 3% on average."}, "notes": ["In a magnet one shift for all transitions is crude, and those within an ion's own shell, which colour many such crystals, are missing. r²SCAN misplaces the f levels of Gd, so the transitions from or to them are unreliable.", "The onsets share the error of HSE06's gap. In our tests on 25 oxides of early transition metals to which it gave 2 to 4 eV, HSE06 missed the measured gap, mostly an edge of absorption, by 0.4 eV on average, and was usually too wide.", "Coordinates of k are in the reciprocal axes of the conventional cell.", "The remaining notes are on the crystal's structure and ground state.", "The gap in r²SCAN is typically 20 to 30% too narrow, by our tests.", "r²SCAN can choose the wrong magnetic order, or give one to a crystal that really has none."], "structure": {"cell": {"a": 9.884, "c": 9.473}, "sites": [["Gd", "18f", 0.0445, 0.2563, 0.6447], ["Mo", "3a", 0, 0, 0], ["O", "18f", 0.0342, 0.2243, 0.4014], ["O", "18f", 0.0392, 0.1812, 0.8895]], "relaxed_in": "r²SCAN", "starting_structure": "a guess, made by putting other elements into another crystal's structure, and relaxing or resizing it with learned potentials"}, "values": {"refractive_index_at_long_wavelengths": 2.14, "electronic_permittivity": 4.58, "refractive_index_at_589_nm": 2.21, "refractive_index_at_589_nm_by_polarisation": {"across c": 2.23, "along c": 2.18}, "birefringence_at_long_wavelengths": 0.043, "birefringence_at_589_nm": 0.044, "abbe_number": 20, "onset_of_direct_absorption_at_1_per_μm_eV": 3.56, "onset_above_band_gap_eV": 0.07, "onset_of_direct_absorption_at_10_per_μm_eV": 4.11, "direct_absorption_at_589_nm_per_μm": 0, "efficiency_of_an_ideal_solar_cell_0.5_μm_thick_by_direct_absorption_percent": 1.0}, "ground_state": {"method": "r²SCAN", "program": "dft", "energy_above_hull_meV_per_atom": 0, "magnetic_order": "antiferromagnetic"}, "notes_on_the_results": {"notes": ["Every transition is moved up by 1.09 eV, which makes the least direct gap 3.55 eV, as in HSE06. The band gap in HSE06 is 3.50 eV, and without phonons nothing is absorbed between the two.", "The transition across r²SCAN's least direct gap, at a point near k = (0.55, 0.3, 0.11), is weak: its Kane energy 2|p|²/m is 0.02 eV, as a mean over polarisations (0.02 across c and 0.01 along c). No transition at that point up to 3.0 eV higher has a mean Kane energy of 1 eV.", "The polarisations' onsets lie close together: their spread, from where one reaches 1 per μm to where all do, is 0.01 eV.", "Up to 11 eV, the mean ε₂, smoothed, has peaks of 4.2 at 4.6 eV and 2.9 at 6.8 eV."]}, "run_times": {"this_property": ["HSE06 single point with band energies (19 atoms, 54 k-points, bands at 4 k-points, spin-polarised): 3.5 min on 16 vCPUs (Intel Xeon).", "r²SCAN single point with independent-particle optics, 2 runs (19 atoms, 160 k-points, spin-polarised): 2.4 min (1 k-point for the optics, 105 empty bands) and 12 min (135 empty bands) on 16 vCPUs.", "Together these used 4.7 vCPU-hours."]}}